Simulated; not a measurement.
{"material": "F-43m TiNiSn(110) on Pnma GeS(001)", "family": "junctions of semiconductors and insulators", "design": {"substrate": "GeS", "film": "TiNiSn", "fit": 1}, "method": "One abrupt interface between two stoichiometric slabs in vacuum, at 0 K, with the film strained to the substrate. Indices are on the axes of each space group's standard setting. Each crystal was relaxed beforehand in r²SCAN+rVV10 in VASP. The learned potential PET-MAD ranked its faces and endings, and with D3 chose the arrangement, and but for magnetic metals and some other magnets set the film's thinning and inner displacements and each slab's far face, which DFT holds as they are. r²SCAN+rVV10 in our DFT code (PAW, 480 eV, dipole correction) relaxed up to 6 Å on each side of the interface, and the same atoms of each slab alone, for up to three pairs of endings. The values are those of the pair with the highest work of separation less the cost of its two cuts, which is the potential's less what the bare slabs gain in DFT. Band edges are those of the unstrained bulk crystals in HSE06, plus any spin–orbit shift from r²SCAN in VASP, lined up by the atoms' potentials in each slab's middle, and followed to the interface along any field there.", "check_against_measurements": {"summary": "The valence offsets were compared with published measurements on 103 pairs, whatever face was measured, and the conduction offsets on 40, many of them derived from measured gaps. They were 0.91 and 0.93 eV off (root mean square). Half of the valence offsets were within 0.38 eV, but 19 missed by over 1 eV, and the worst by 3.9 eV. Sorted afterwards, those with a face that is said to be made neutral by a partly filled plane, or with a warning of a field, did no better than predicting no change, and those with a gap of over 6 eV were about 1.2 eV off. The work and the dipole are unchecked. About a fifth of the library was added after this comparison: most of its magnets, ordered alloys and semimetals, every crystal of over 24 atoms, and those with Pr, Nd or a noble gas.", "properties": {"valence offset": {"bar": "missed, with a mean error in a change of 0.92 eV, against a bar of 0.35 and 1.76 for predicting no change", "least_change_taken_as_resolved": "0.95 eV"}, "conduction offset": {"bar": "missed, with a mean error in a change of 0.70 eV, against a bar of 0.35 and 1.42 for predicting no change", "least_change_taken_as_resolved": "0.95 eV"}}}, "known_limit": "Our DFT code often warns that a k-mesh, which is shifted off Γ, lacks the crystal's symmetry. For 107 bulk crystals with that warning, the HSE06 gaps were within 0.1 eV of VASP's. Its effect on the slabs is untested.", "warnings": ["Nothing tests how far the two crystals would react in time, or whether this interface could be grown. Other faces, endings or oxygen contents can give very different values."], "caution": "Some of these results are doubtful; see the notes after them.", "substrate": {"formula": "GeS", "space_group": "Pnma", "lattice_lengths_A": [10.519, 3.602, 4.409], "face": "(001)", "cells_in_the_ending": 1, "outer_planes_before_relaxing": "Ge, S₂ at 1.6 Å, Ge at 2.2 Å", "on_the_relaxed_bare_face": "each element's outermost atom lies at a depth of 0.0 Å for Ge and 1.2 Å for S", "hse06_gap_eV": 1.69, "r2scan_rvv10_gap_without_spin_orbit_coupling_eV": 1.3, "spin_orbit_coupling_included": true, "bare_ionisation_energy_eV": 5.13, "bare_electron_affinity_eV": 3.45}, "film": {"formula": "TiNiSn", "space_group": "F-43m", "lattice_lengths_A": [5.893, 5.893, 5.893], "face": "(110)", "cells_in_the_ending": 1, "outer_planes_before_relaxing": "TiNiSn, TiNiSn at 2.1 Å", "on_the_relaxed_bare_face": "each element's outermost atom lies at a depth of 0.0 Å for Sn, 0.3 Å for Ni and 0.3 Å for Ti", "note": "The lattice lengths are the unstrained crystal's, and the bare levels the strained film's.", "hse06_gap_eV": 0.6, "r2scan_rvv10_gap_without_spin_orbit_coupling_eV": 0.54, "spin_orbit_coupling_included": true, "bare_ionisation_energy_eV": 4.87, "bare_electron_affinity_eV": 4.28}, "fit": "3 cells of TiNiSn(110) on 2 of GeS(001), with [1-1-2] along [010], in 75.8 Å² and 179 atoms; the film is strained by +3.0% and −0.2% in the plane and −1.1% along its normal", "values": {"valence_offset_eV": 0.07, "conduction_offset_eV": -1.02, "work_of_separation_J_per_m2": 1.71, "shortest_distance_across_A": 2.22, "interface_dipole_eV": -0.19, "alignment": "between types I and II, as the two valence edges are nearly level"}, "standard_errors": {}, "definitions": {"valence_offset_eV": "The film's valence edge less the substrate's.", "conduction_offset_eV": "The film's conduction edge less the substrate's.", "work_of_separation_J_per_m2": "The energy to part the interface into two relaxed slabs, with the film still strained.", "shortest_distance_across_A": "The shortest distance between an atom of the substrate and one of the film.", "interface_dipole_eV": "How far joining raises the film's levels against the substrate's, from where a common vacuum level puts them."}, "search": ["the learned potential PET-MAD, with D3's dispersion, relaxed 32 placings, and has a work of separation of 1.73 J/m² for this one", "GeS ends, before relaxing and in one cell of its face, in Ge, S₂ at 1.6 Å, Ge at 2.2 Å", "TiNiSn ends, before relaxing and in one cell of its face, in TiNiSn, TiNiSn at 2.1 Å"], "other_endings": [], "bonding": "shortest distance across 2.22 Å (Ni–S, the film's atom first); contacts within 1.17 times their covalent radii and 0.7 Å of both atoms' shortest: Ni–S 1.3 per nm² at 2.22 Å, Ni–Ge 5.3 per nm² at 2.32–2.80 Å, Ti–S 4.0 per nm² at 2.40–2.47 Å, Sn–S 1.3 per nm² at 2.52 Å, Sn–Ge 4.0 per nm² at 2.62–2.91 Å, Ti–Ge 5.3 per nm² at 2.68–3.21 Å", "structure": {"cell_A": [[7.204, 0.0, 0.0], [0.0, 10.519, 0.0], [0.0, 0.0, 57.6]], "symbols": "Ge S S Ge Ge S S Ge Ge S S Ge Ge S S Ge Ge S S Ge Ge S S Ge Ge S S Ge Ge S S Ge Ge S S Ge Ge S S Ge Ge S S Ge Ge S S Ge Ge S S Ge Ge S S Ge Ge S S Ge Ge S S Ge Ge S S Ge Ge S S Ge Ge S S Ge Ge S S Ge Ti Ni Sn Ti Ni Sn Ti Ni Sn Ti Ni Sn Ti Ni Sn Ti Ni Sn Ti Ni Sn Ti Ni Sn Ti Ni Sn Ti Ni Sn Ti Ni Sn Ti Ni Sn Ti Ni Sn Ti Ni Sn Ti Ni Sn Ti Ni Sn Ti Ni Sn Ti Ni Sn Ti Ni Sn Ti Ni Sn Ti Ni Sn Ti Ni Sn Ti Ni Sn Ti Ni Sn Ti Ni Sn Ti Ni Sn Ti Ni Sn Ti Ni Sn Ti Ni Sn Ti Ni Sn Ti Ni Sn Ti Ni Sn Ti Ni Sn", "substrate_atoms": 80, "positions_from_the_learned_potential_A": [[2.71, 0.47, 6.55], [0.91, 1.48, 7.82], [2.7, 8.92, 7.83], [0.9, 3.92, 8.31], [0.9, 9.25, 9.43], [2.7, 3.63, 9.88], [0.9, 6.89, 10.01], [2.71, 1.26, 10.61], [2.7, 6.58, 11.6], [0.91, 1.61, 12.2], [2.7, 8.92, 12.31], [0.9, 3.96, 12.86], [0.9, 9.22, 13.9], [2.7, 3.66, 14.45], [0.9, 6.85, 14.51], [2.7, 1.3, 15.06], [2.7, 6.56, 16.11], [0.9, 1.59, 16.66], [2.7, 8.92, 16.72], [0.9, 3.96, 17.27], [0.9, 9.22, 18.31], [2.7, 3.66, 18.86], [0.9, 6.85, 18.92], [2.7, 1.3, 19.47], [2.7, 6.56, 20.52], [0.9, 1.59, 21.07], [2.7, 8.92, 21.13], [0.9, 3.96, 21.68], [0.9, 9.22, 22.72], [2.71, 3.66, 23.28], [0.94, 6.89, 23.51], [2.62, 1.31, 23.91], [2.79, 6.32, 24.94], [0.88, 1.6, 25.43], [2.84, 8.54, 26.4], [0.03, 2.3, 27.89], [0.93, 8.04, 27.62], [3.43, 0.89, 28.58], [0.96, 5.58, 27.22], [2.77, 4.19, 28.12], [6.31, 0.47, 6.55], [4.51, 1.48, 7.82], [6.31, 8.92, 7.83], [4.5, 3.92, 8.31], [4.5, 9.25, 9.43], [6.3, 3.63, 9.88], [4.5, 6.89, 10.01], [6.31, 1.26, 10.61], [6.31, 6.58, 11.6], [4.51, 1.61, 12.2], [6.3, 8.92, 12.31], [4.5, 3.96, 12.86], [4.5, 9.22, 13.9], [6.3, 3.66, 14.45], [4.5, 6.85, 14.51], [6.3, 1.3, 15.06], [6.3, 6.56, 16.11], [4.5, 1.59, 16.66], [6.3, 8.92, 16.72], [4.5, 3.96, 17.27], [4.5, 9.22, 18.31], [6.3, 3.66, 18.86], [4.5, 6.85, 18.92], [6.3, 1.3, 19.47], [6.3, 6.56, 20.52], [4.5, 1.59, 21.07], [6.3, 8.92, 21.13], [4.5, 3.96, 21.68], [4.5, 9.22, 22.72], [6.29, 3.63, 23.25], [4.51, 6.9, 23.37], [6.37, 1.27, 23.9], [6.28, 6.23, 24.92], [4.5, 1.31, 25.41], [6.25, 8.39, 26.17], [4.62, 2.49, 27.4], [4.65, 7.94, 27.92], [0.21, 10.51, 28.45], [4.67, 5.58, 27.7], [0.17, 5.95, 29.36], [6.95, 9.02, 50.79], [4.58, 8.13, 50.81], [2.19, 7.21, 51.05], [3.43, 8.96, 48.91], [1.02, 8.11, 48.89], [1.05, 0.17, 48.85], [7.03, 8.96, 46.81], [4.63, 8.11, 46.82], [2.24, 7.19, 46.83], [3.43, 8.97, 44.77], [1.02, 8.1, 44.77], [1.03, 0.18, 44.77], [7.03, 8.97, 42.71], [4.63, 8.1, 42.71], [2.23, 7.19, 42.71], [3.43, 8.97, 40.65], [1.02, 8.1, 40.65], [1.03, 0.18, 40.65], [7.03, 8.97, 38.59], [4.63, 8.1, 38.59], [2.23, 7.19, 38.59], [3.43, 8.97, 36.53], [1.02, 8.1, 36.53], [1.03, 0.18, 36.53], [7.04, 8.95, 34.47], [4.64, 8.1, 34.45], [2.24, 7.19, 34.5], [3.41, 8.96, 32.46], [1.04, 8.08, 32.44], [1.02, 0.14, 32.39], [7.13, 8.73, 30.06], [4.72, 8.11, 30.23], [2.39, 7.15, 30.5], [2.14, 2.01, 50.79], [6.98, 1.12, 50.81], [4.59, 0.2, 51.05], [5.84, 1.95, 48.91], [3.42, 1.1, 48.89], [3.45, 3.68, 48.85], [2.23, 1.95, 46.81], [7.03, 1.09, 46.82], [4.64, 0.18, 46.83], [5.83, 1.95, 44.77], [3.42, 1.09, 44.77], [3.43, 3.69, 44.77], [2.23, 1.95, 42.71], [7.03, 1.09, 42.71], [4.63, 0.18, 42.71], [5.83, 1.95, 40.65], [3.42, 1.09, 40.65], [3.43, 3.69, 40.65], [2.23, 1.95, 38.59], [7.03, 1.09, 38.59], [4.63, 0.18, 38.59], [5.83, 1.95, 36.53], [3.42, 1.09, 36.53], [3.43, 3.69, 36.53], [2.23, 1.95, 34.47], [7.03, 1.08, 34.47], [4.64, 0.17, 34.48], [5.84, 1.97, 32.49], [3.41, 1.1, 32.42], [3.46, 3.71, 32.4], [2.26, 1.97, 30.38], [7.14, 1.06, 30.35], [4.8, 0.09, 30.55], [4.55, 5.52, 50.79], [2.18, 4.62, 50.81], [6.99, 3.7, 51.05], [1.03, 5.46, 48.91], [5.82, 4.6, 48.89], [5.85, 7.18, 48.85], [4.63, 5.45, 46.81], [2.23, 4.6, 46.82], [7.04, 3.69, 46.83], [1.02, 5.46, 44.77], [5.83, 4.6, 44.77], [5.83, 7.19, 44.77], [4.63, 5.46, 42.71], [2.22, 4.6, 42.71], [7.03, 3.69, 42.71], [1.02, 5.46, 40.65], [5.83, 4.6, 40.65], [5.83, 7.19, 40.65], [4.63, 5.46, 38.59], [2.22, 4.6, 38.59], [7.03, 3.69, 38.59], [1.02, 5.46, 36.53], [5.83, 4.6, 36.53], [5.83, 7.19, 36.53], [4.65, 5.46, 34.47], [2.23, 4.6, 34.47], [7.04, 3.68, 34.51], [1.03, 5.45, 32.5], [5.83, 4.61, 32.46], [5.84, 7.21, 32.37], [4.76, 5.52, 30.15], [2.24, 4.54, 30.37], [7.02, 3.57, 30.49]], "relaxed_positions_A": [[2.71, 0.47, 6.55], [0.91, 1.48, 7.82], [2.7, 8.92, 7.83], [0.9, 3.92, 8.31], [0.9, 9.25, 9.43], [2.7, 3.63, 9.88], [0.9, 6.89, 10.01], [2.71, 1.26, 10.61], [2.7, 6.58, 11.6], [0.91, 1.61, 12.2], [2.7, 8.92, 12.31], [0.9, 3.96, 12.86], [0.9, 9.22, 13.9], [2.7, 3.66, 14.45], [0.9, 6.85, 14.51], [2.7, 1.3, 15.06], [2.7, 6.56, 16.11], [0.9, 1.59, 16.66], [2.7, 8.92, 16.72], [0.9, 3.96, 17.27], [0.9, 9.22, 18.31], [2.7, 3.66, 18.86], [0.9, 6.85, 18.92], [2.7, 1.3, 19.47], [2.7, 6.56, 20.52], [0.9, 1.59, 21.07], [2.7, 8.92, 21.13], [0.9, 3.96, 21.68], [0.9, 9.22, 22.72], [2.71, 3.66, 23.28], [0.95, 6.89, 23.5], [2.61, 1.3, 23.85], [2.79, 6.29, 24.93], [0.88, 1.54, 25.42], [2.86, 8.49, 26.4], [-0.03, 2.31, 27.85], [0.92, 7.99, 27.59], [3.38, 0.83, 28.6], [1.01, 5.53, 27.22], [2.85, 4.24, 28.19], [6.31, 0.47, 6.55], [4.51, 1.48, 7.82], [6.31, 8.92, 7.83], [4.5, 3.92, 8.31], [4.5, 9.25, 9.43], [6.3, 3.63, 9.88], [4.5, 6.89, 10.01], [6.31, 1.26, 10.61], [6.31, 6.58, 11.6], [4.51, 1.61, 12.2], [6.3, 8.92, 12.31], [4.5, 3.96, 12.86], [4.5, 9.22, 13.9], [6.3, 3.66, 14.45], [4.5, 6.85, 14.51], [6.3, 1.3, 15.06], [6.3, 6.56, 16.11], [4.5, 1.59, 16.66], [6.3, 8.92, 16.72], [4.5, 3.96, 17.27], [4.5, 9.22, 18.31], [6.3, 3.66, 18.86], [4.5, 6.85, 18.92], [6.3, 1.3, 19.47], [6.3, 6.56, 20.52], [4.5, 1.59, 21.07], [6.3, 8.92, 21.13], [4.5, 3.96, 21.68], [4.5, 9.22, 22.72], [6.3, 3.63, 23.25], [4.51, 6.88, 23.34], [6.37, 1.27, 23.87], [6.28, 6.24, 24.91], [4.47, 1.32, 25.37], [6.23, 8.41, 26.12], [4.53, 2.44, 27.38], [4.65, 7.92, 27.91], [0.17, 10.54, 28.44], [4.74, 5.57, 27.68], [0.19, 5.93, 29.4], [6.96, 9.04, 50.79], [4.6, 8.14, 50.81], [2.2, 7.22, 51.05], [3.45, 8.98, 48.92], [1.04, 8.12, 48.89], [1.06, 0.18, 48.85], [7.05, 8.97, 46.81], [4.64, 8.12, 46.82], [2.25, 7.2, 46.83], [3.44, 8.98, 44.78], [1.04, 8.12, 44.78], [1.05, 0.19, 44.78], [7.05, 8.98, 42.71], [4.64, 8.12, 42.72], [2.25, 7.21, 42.71], [3.44, 8.98, 40.65], [1.04, 8.12, 40.65], [1.05, 0.19, 40.65], [7.05, 8.98, 38.59], [4.64, 8.12, 38.59], [2.25, 7.21, 38.59], [3.44, 8.98, 36.53], [1.04, 8.12, 36.53], [1.05, 0.19, 36.53], [7.05, 8.97, 34.46], [4.65, 8.11, 34.45], [2.25, 7.2, 34.49], [3.41, 8.98, 32.44], [1.06, 8.1, 32.43], [1.02, 0.15, 32.39], [7.15, 8.7, 29.98], [4.73, 8.12, 30.23], [2.39, 7.22, 30.45], [2.16, 2.02, 50.79], [7.0, 1.13, 50.81], [4.6, 0.21, 51.05], [5.85, 1.96, 48.92], [3.44, 1.11, 48.89], [3.46, 3.69, 48.85], [2.25, 1.96, 46.81], [7.05, 1.11, 46.82], [4.65, 0.19, 46.83], [5.84, 1.97, 44.78], [3.44, 1.1, 44.78], [3.45, 3.7, 44.78], [2.24, 1.97, 42.71], [7.04, 1.1, 42.72], [4.65, 0.19, 42.71], [5.84, 1.97, 40.65], [3.44, 1.1, 40.65], [3.45, 3.7, 40.65], [2.24, 1.97, 38.59], [7.04, 1.1, 38.59], [4.65, 0.19, 38.59], [5.84, 1.97, 36.53], [3.44, 1.1, 36.53], [3.45, 3.7, 36.53], [2.24, 1.97, 34.47], [7.05, 1.1, 34.47], [4.64, 0.19, 34.48], [5.84, 1.97, 32.47], [3.41, 1.12, 32.42], [3.48, 3.73, 32.39], [2.25, 1.98, 30.38], [7.14, 1.09, 30.38], [4.81, 0.1, 30.55], [4.56, 5.53, 50.79], [2.2, 4.63, 50.81], [7.01, 3.72, 51.05], [1.05, 5.47, 48.92], [5.84, 4.62, 48.89], [5.87, 7.19, 48.85], [4.65, 5.47, 46.81], [2.24, 4.61, 46.82], [7.06, 3.7, 46.83], [1.04, 5.47, 44.78], [5.84, 4.61, 44.78], [5.85, 7.21, 44.78], [4.64, 5.47, 42.71], [2.24, 4.61, 42.72], [7.05, 3.7, 42.71], [1.04, 5.47, 40.65], [5.84, 4.61, 40.65], [5.85, 7.21, 40.65], [4.64, 5.47, 38.59], [2.24, 4.61, 38.59], [7.05, 3.7, 38.59], [1.04, 5.47, 36.53], [5.84, 4.61, 36.53], [5.85, 7.21, 36.53], [4.65, 5.48, 34.46], [2.25, 4.61, 34.47], [7.06, 3.7, 34.49], [1.05, 5.46, 32.45], [5.85, 4.63, 32.45], [5.86, 7.23, 32.36], [4.76, 5.57, 30.15], [2.22, 4.58, 30.4], [6.98, 3.58, 30.46]], "largest_force_eV_per_A": 0.025}, "notes_on_the_results": {"warnings": ["Alone, the slab of TiNiSn has states deep in its gap, as a face that isn't fully reconstructed does. Its bare levels, the dipole and the work may therefore be far from a real surface's, and so may the line-up where the crystals hardly bond.", "The joined cell has rearranged, moving an atom of S in GeS by 3.9 Å, and another search could end elsewhere.", "The crystals have begun to react or mix, and the values include that. These atoms have lost at least half of their shortest bonds to their own crystal, and are bonded to the other: 1 S of GeS (from Ge to Ti) and 1 Ge of GeS (from S to Sn)."]}, "run_times": ["structure search with the learned potential PET-MAD and D3 (179 atoms): 543 s on 16 vCPUs (AMD EPYC).", "r²SCAN+rVV10 potentials and edges of a bulk crystal in our DFT code, 2 runs (3 to 8 atoms): 6 to 7 s each on 16 vCPUs (AMD EPYC, Intel Xeon).", "HSE06 band edges of a bulk crystal in our DFT code, 2 runs (3 to 8 atoms): 6 to 9 s each on 16 vCPUs (AMD EPYC, Intel Xeon).", "r²SCAN+rVV10 relaxation of a slab in our DFT code, 3 runs (80 to 179 atoms): 114 to 718 s each on 16 vCPUs (Intel Xeon).", "r²SCAN+rVV10 single point of a slab in our DFT code, 3 runs (80 to 179 atoms): 61 to 570 s each on 16 vCPUs (Intel Xeon)."]}